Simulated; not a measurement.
{"series": "Adsorption of MoF6 on metals with adsorbed O", "what_changes": "the metal, with its usual cover of O", "about": "These values are gathered from the members' own records, and the series may have further members that aren't given here. A pair of members is compared in the methods that have both. The methods disagree on it if two put it in opposite orders, each by more than any stated margin, and it's otherwise too close to tell if one is within that margin. Signs are counted likewise. A percentage is null where the mean size is within the margin. Agreement between methods doesn't show that they're right.", "quantities": [{"quantity": "adsorption energy, in eV", "methods_and_checks": ["Plane-wave PAW DFT, with one adsorbate in a periodic slab's cell. A learned potential proposed the poses, r²SCAN+rVV10 relaxed the best, and the other functionals took its lowest structure, which they relaxed again on metals and left as it was elsewhere, so another form may be lower in them. Each value is for the lowest structure found in which the adsorbate stays whole, counted from the clean slab and the free adsorbate, and is negative for binding. A member that reacted in every start, or in effect in its lowest structure, is missing. Reactions weren't searched for and no barrier was calculated, so a member with no remark on a lower product may be only metastable too. Members can also differ in their cell, as each one's coverage shows, and unlike surfaces in their slab's thickness and in how fully they're ended."], "members": [{"member": "Mo(110), with half a layer of O in threefold hollows (2×1)", "note": "0.9 per nm²; F bonded to the surface's Mo at 2.18 Å, with 1 Mo–F bond much stretched, with 2 Mo–O bonds of the slab opened; the search also met a lower product of a reaction, at -3.07 eV in r²SCAN+rVV10; its class is unchecked against measurements; its own record has a doubt", "r²SCAN+rVV10": -2.15, "rev-vdW-DF2": -1.35, "vdW-DF2": -1.59}, {"member": "Ru(0001), with a quarter layer of O in hcp hollows (2×2)", "note": "1.0 per nm²; F bonded to the surface's Ru at 2.12 Å; its class is unchecked against measurements", "r²SCAN+rVV10": -1.43, "rev-vdW-DF2": -0.92, "vdW-DF2": -1.17}, {"member": "W(110), with half a layer of O in threefold hollows (2×1)", "note": "0.9 per nm²; F bonded to the surface's W at 2.13 Å; the search also met a lower product of a reaction, at -2.01 eV in r²SCAN+rVV10; its class is unchecked against measurements", "r²SCAN+rVV10": -1.83, "rev-vdW-DF2": -1.23, "vdW-DF2": -1.56}, {"member": "Ir(111), with a quarter layer of O in fcc hollows (2×2)", "note": "1.0 per nm²; Mo bonded to the surface's O at 1.77 Å, with 2 Mo–F bonds much stretched, with 2 Ir–O bonds of the slab opened; its class is unchecked against measurements; its own record has a doubt", "r²SCAN+rVV10": -1.29, "rev-vdW-DF2": -0.82}], "agreement": {"margin": 0.05, "all methods": {"on_each_member's_sign": {"agree": 4, "disagree": 0}, "on_each_pair's_order": {"agree": 5, "disagree": 0, "too_close_to_tell": 1}}, "rev-vdW-DF2 against r²SCAN+rVV10": {"on_each_member's_sign": {"agree": 4, "disagree": 0}, "on_each_pair's_order": {"agree": 6, "disagree": 0}, "mean_difference": 0.595, "mean_absolute_difference_as_percent_of_the_mean_size": 35.5, "mean_absolute_difference_in_changes_between_members_as_percent_of_their_mean_size": 36.2}, "vdW-DF2 against r²SCAN+rVV10": {"on_each_member's_sign": {"agree": 3, "disagree": 0}, "on_each_pair's_order": {"agree": 2, "disagree": 0, "too_close_to_tell": 1}, "mean_difference": 0.363, "mean_absolute_difference_as_percent_of_the_mean_size": 20.1, "mean_absolute_difference_in_changes_between_members_as_percent_of_their_mean_size": 41.7}}}]}